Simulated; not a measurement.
{"series": "Reactions with TiCl4 in the gas: exchange of ligands, by its Ti–Cl, at a precursor's CH3", "what_changes": "the precursor, which may be a fragment of one or the product of its earlier exchanges, and may never have been made", "about": "These values are gathered from the members' own records, and the series may have further members that aren't given here. A pair of members is compared in the methods that have both. The methods disagree on it if two put it in opposite orders, each by more than any stated margin, and it's otherwise too close to tell if one is within that margin. Signs are counted likewise. A percentage is null where the mean size is within the margin. Agreement between methods doesn't show that they're right.", "quantities": [{"quantity": "the reaction's enthalpy at 298 K, in kJ/mol", "methods_and_checks": ["Single points in def2-TZVPD in PySCF, on ωB97X-D3(BJ) structures (or in a few cases ωB97X-V's) that the learned potential OrbMol-v2 proposed, with harmonic thermal terms. Each is one reaction of free molecules in the gas, which was listed by rule, and the pair may react faster in another way. Against measurements on small molecules, ωB97M-V missed three of our five marks. Its reaction enthalpies are off by 7 kJ/mol on average (8%) in 27 cases with no transition metal, which passed, and by 20 (24%) in 14 with one, which missed. Its 16 rates of abstraction are off threefold on average, which passed. Its 12 other rates are off twentyfold, and their changes between like cases by 106%, which missed. The worst are its only two of transition metals: Ti(NMe2)4 with NH3 is ten million times too slow, for no known reason, and Fe(CO)4 with H2, which changes spin, 20,000 times too fast. Its 20 activation energies are off by 7 kJ/mol (42%), which missed. In that order CCSD(T), which lacks that Ti case, is off by 6%, 16%, elevenfold, eightfold and 21%. Four more cases have no calculated rate. Nearly all the rates are of silanes and germanes, and none is of Mo, W, Ru, Rh or Ir, nor of an exchange between centres, a silylation, an addition to an oxo or a transfer of O."], "members": [{"member": "Al(CH3)2Cl + TiCl4 → Al(CH3)Cl2 + Ti(CH3)Cl3", "note": "Its own record has doubts.", "ωB97M-V": -8.2, "PW6B95-D3(BJ)": 0.3, "PBE0-D3(BJ)": 1.3, "r²SCAN-D4": 6.4}, {"member": "AlH(CH3)2 + TiCl4 → AlH(CH3)Cl + Ti(CH3)Cl3", "note": "Its own record has doubts.", "ωB97M-V": -21.4, "PW6B95-D3(BJ)": -12.7, "PBE0-D3(BJ)": -11.8, "r²SCAN-D4": -6.2}, {"member": "Ga(CH3)3 + TiCl4 → Ga(CH3)2Cl + Ti(CH3)Cl3", "note": "Its own record has doubts.", "ωB97M-V": -3.5, "PW6B95-D3(BJ)": 3.3, "PBE0-D3(BJ)": 4.2, "r²SCAN-D4": 10.5}, {"member": "In(CH3)3 + TiCl4 → In(CH3)2Cl + Ti(CH3)Cl3", "note": "Its own record has doubts.", "ωB97M-V": -15.1, "PW6B95-D3(BJ)": -9.2, "PBE0-D3(BJ)": -8.2, "r²SCAN-D4": -3.7}, {"member": "Pt(CH3)2(cod) + TiCl4 → Pt(CH3)(cod)Cl + Ti(CH3)Cl3 (cod is 1,5-cyclooctadiene, C8H12)", "ωB97M-V": 26.0, "PW6B95-D3(BJ)": 31.9, "PBE0-D3(BJ)": 33.0, "r²SCAN-D4": 41.1}, {"member": "Pt(MeCp)(CH3)3 + TiCl4 → Pt(MeCp)(CH3)2Cl + Ti(CH3)Cl3 (MeCp is methylcyclopentadienyl, C6H7)", "note": "Its own record has doubts.", "ωB97M-V": 73.2, "PW6B95-D3(BJ)": 79.0, "PBE0-D3(BJ)": 80.0, "r²SCAN-D4": 86.9}], "agreement": {"margin": 4.0, "all methods": {"on_each_member's_sign": {"agree": 3, "disagree": 1, "too_close_to_tell": 2}, "on_each_pair's_order": {"agree": 13, "disagree": 0, "too_close_to_tell": 2}}, "PW6B95-D3(BJ) against ωB97M-V": {"on_each_member's_sign": {"agree": 4, "disagree": 0, "too_close_to_tell": 2}, "on_each_pair's_order": {"agree": 13, "disagree": 0, "too_close_to_tell": 2}, "mean_difference": 6.93, "mean_absolute_difference_as_percent_of_the_mean_size": 28.2, "mean_absolute_difference_in_changes_between_members_as_percent_of_their_mean_size": 3.9}, "PBE0-D3(BJ) against ωB97M-V": {"on_each_member's_sign": {"agree": 4, "disagree": 0, "too_close_to_tell": 2}, "on_each_pair's_order": {"agree": 13, "disagree": 0, "too_close_to_tell": 2}, "mean_difference": 7.92, "mean_absolute_difference_as_percent_of_the_mean_size": 32.2, "mean_absolute_difference_in_changes_between_members_as_percent_of_their_mean_size": 3.7}, "r²SCAN-D4 against ωB97M-V": {"on_each_member's_sign": {"agree": 3, "disagree": 1, "too_close_to_tell": 2}, "on_each_pair's_order": {"agree": 14, "disagree": 0, "too_close_to_tell": 1}, "mean_difference": 14.0, "mean_absolute_difference_as_percent_of_the_mean_size": 57.0, "mean_absolute_difference_in_changes_between_members_as_percent_of_their_mean_size": 4.0}}}, {"quantity": "the enthalpy of the fastest path's highest saddle over the free reactants at 298 K, in kJ/mol", "methods_and_checks": ["Single points in def2-TZVPD in PySCF, on ωB97X-D3(BJ) structures (or in a few cases ωB97X-V's) that the learned potential OrbMol-v2 proposed, with harmonic thermal terms. Each is one reaction of free molecules in the gas, which was listed by rule, and the pair may react faster in another way. Against measurements on small molecules, ωB97M-V missed three of our five marks. Its reaction enthalpies are off by 7 kJ/mol on average (8%) in 27 cases with no transition metal, which passed, and by 20 (24%) in 14 with one, which missed. Its 16 rates of abstraction are off threefold on average, which passed. Its 12 other rates are off twentyfold, and their changes between like cases by 106%, which missed. The worst are its only two of transition metals: Ti(NMe2)4 with NH3 is ten million times too slow, for no known reason, and Fe(CO)4 with H2, which changes spin, 20,000 times too fast. Its 20 activation energies are off by 7 kJ/mol (42%), which missed. In that order CCSD(T), which lacks that Ti case, is off by 6%, 16%, elevenfold, eightfold and 21%. Four more cases have no calculated rate. Nearly all the rates are of silanes and germanes, and none is of Mo, W, Ru, Rh or Ir, nor of an exchange between centres, a silylation, an addition to an oxo or a transfer of O."], "members": [{"member": "Al(CH3)2Cl + TiCl4 → Al(CH3)Cl2 + Ti(CH3)Cl3", "note": "Its own record has doubts.", "ωB97M-V": -8.3, "PW6B95-D3(BJ)": -6.6, "PBE0-D3(BJ)": -2.5, "r²SCAN-D4": 5.7}, {"member": "Ga(CH3)3 + TiCl4 → Ga(CH3)2Cl + Ti(CH3)Cl3", "note": "Its own record has doubts.", "ωB97M-V": 6.7, "PW6B95-D3(BJ)": 2.6, "PBE0-D3(BJ)": 6.1, "r²SCAN-D4": 12.5}, {"member": "In(CH3)3 + TiCl4 → In(CH3)2Cl + Ti(CH3)Cl3", "note": "Its own record has doubts.", "ωB97M-V": 1.4, "PW6B95-D3(BJ)": -4.0, "PBE0-D3(BJ)": 0.7, "r²SCAN-D4": -0.9}, {"member": "Pt(CH3)2(cod) + TiCl4 → Pt(CH3)(cod)Cl + Ti(CH3)Cl3 (cod is 1,5-cyclooctadiene, C8H12)", "ωB97M-V": 58.5, "PW6B95-D3(BJ)": 47.4, "PBE0-D3(BJ)": 55.2, "r²SCAN-D4": 70.3}, {"member": "Pt(MeCp)(CH3)3 + TiCl4 → Pt(MeCp)(CH3)2Cl + Ti(CH3)Cl3 (MeCp is methylcyclopentadienyl, C6H7)", "note": "Its own record has doubts.", "ωB97M-V": 152.4, "PBE0-D3(BJ)": 158.2, "r²SCAN-D4": 164.1}], "agreement": {"margin": 4.0, "all methods": {"on_each_member's_sign": {"agree": 2, "disagree": 1, "too_close_to_tell": 2}, "on_each_pair's_order": {"agree": 9, "disagree": 1}}, "PBE0-D3(BJ) against ωB97M-V": {"on_each_member's_sign": {"agree": 3, "disagree": 0, "too_close_to_tell": 2}, "on_each_pair's_order": {"agree": 9, "disagree": 0, "too_close_to_tell": 1}, "mean_difference": 1.4, "mean_absolute_difference_as_percent_of_the_mean_size": 7.1, "mean_absolute_difference_in_changes_between_members_as_percent_of_their_mean_size": 6.5}, "r²SCAN-D4 against ωB97M-V": {"on_each_member's_sign": {"agree": 3, "disagree": 1, "too_close_to_tell": 1}, "on_each_pair's_order": {"agree": 9, "disagree": 1}, "mean_difference": 8.2, "mean_absolute_difference_as_percent_of_the_mean_size": 20.1, "mean_absolute_difference_in_changes_between_members_as_percent_of_their_mean_size": 10.2}, "PW6B95-D3(BJ) against ωB97M-V": {"on_each_member's_sign": {"agree": 2, "disagree": 0, "too_close_to_tell": 2}, "on_each_pair's_order": {"agree": 5, "disagree": 0, "too_close_to_tell": 1}, "mean_difference": -4.72, "mean_absolute_difference_as_percent_of_the_mean_size": 29.8, "mean_absolute_difference_in_changes_between_members_as_percent_of_their_mean_size": 19.3}}}]}